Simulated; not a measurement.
{"formula": "Pa2CoC2", "space_group": "I4/mmm", "property": "magnetic ground state among collinear orders", "method": {"name": "r²SCAN", "program": "dft", "known_error": "On metals of V to Ni other than oxides and halides in our tests, it told rightly whether a magnet has a net moment or is an antiferromagnet in 82 of 96, made strong magnets' net moments 14% too large on average, and gave moments to 13 of 22 that have no magnetic order. Its competing phases and elements may have used any of our builds. Put on one zero, their energies agreed within 0.13 meV per atom in nine of ten, but about one magnetic run in fifty ended in another state."}, "notes": ["The moments are spins alone, and a site's is that within a sphere whose radius is about 0.4 of its atom's shortest bond.", "The values with spin–orbit coupling rest on a further run, with no atom moved and the spins started along c. All the others leave it out.", "Few compounds of Pa have been made, so a missing competing phase is likelier than usual.", "Plain r²SCAN's moments in the antiferromagnetic metals that we tested were about right where the measured ones are large, but 1 to 2 μB too high where those are about 2 μB or less. Plain r²SCAN also gives moments, small or large, to many metals that have no magnetic order.", "DFT can miss strong correlation in the 5f bands of protactinium, so the real states at the Fermi level may be quite different."], "caution": "Some of these results are doubtful; see the notes after them.", "structure": {"cell": {"a": 3.555, "c": 12.21}, "sites": [["Pa", "4e", 0, 0, 0.3542], ["Co", "2a", 0, 0, 0], ["C", "4e", 0, 0, 0.1636]], "relaxed_in": "r²SCAN", "starting_structure": "a guess, made by putting other elements into another crystal's structure, and relaxing or resizing it with learned potentials"}, "values": {"magnetic_order": "antiferromagnetic", "kind_of_order_is_decided_in_this_method": true, "net_moment_μB_per_formula_unit": 0.0, "site_moments_μB": {"Pa": [0.08, -0.08], "Co": [1.11, -1.11]}, "with_spin_orbit": {"sizes_of_spin_moments_μB": {"Co": 1.1}}, "without_it_on_the_same_k_points": {"sizes_of_spin_moments_μB": {"Co": 1.12}}, "list_of_orders": [{"order": "the ground state's order (spins opposed in none of the Co–Co pairs at 3.56 Å and all at 6.59 Å)", "energy_meV_per_magnetic_atom": -10.4}, {"order": "parallel spins", "energy_meV_per_magnetic_atom": 0}, {"order": "spins opposed in half of the Co–Co pairs at 3.56 Å and half at 6.59 Å", "energy_meV_per_magnetic_atom": 32}, {"order": "spins opposed in all of the Co–Co pairs at 3.56 Å and half at 6.59 Å (0.3 μB on Co)", "energy_meV_per_magnetic_atom": 70}]}, "ground_state": {"method": "r²SCAN", "program": "dft", "energy_above_hull_meV_per_atom": 0}, "notes_on_the_results": {"notes": ["By their coarse meshes of k-points, the list's energies can be several meV off.", "Spins are parallel out to 5.03 Å, and opposed in all of the Co–Co pairs at 6.60 Å and in none at 7.11 Å. The spins form alternating (001) layers, 6.1 Å apart.", "This is the lowest state found from five collinear starts. The list's distances and energies, per Co, are from rougher runs with fewer k-points, on the structure relaxed from parallel spins. With the two compared states relaxed and with the full k-points, this state lies 12.4 meV per Co below parallel spins. The list leaves out the state without moments, which lies at +70."]}}